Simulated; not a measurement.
{"property": "nucleation of a metal on a surface: a small cluster, flat against heaped", "metal": "Mn", "atoms": 6, "substrate": "Ru(0001), with a full layer of H in fcc hollows", "series": ["Mn clusters on Ru(0001), with a full layer of H in fcc hollows, by the number of atoms", "Clusters of 6 atoms on Ru(0001), with a full layer of H in fcc hollows, by the metal", "Clusters of 6 Mn atoms, by the substrate"], "slab": "The slab was cut from the bulk crystal, with 4 atomic layers. The lowest 2 are held at the bulk's places. Its cell has 80 atoms.", "method": "Plane-wave PAW DFT, with a dipole correction, a 3×3 k-mesh and 0.15 eV of Gaussian smearing, from which the energies are extrapolated to none. r²SCAN+rVV10 (cutoff 510 eV) chose the structures. RPBE (510 eV) and PBEsol (510 eV) relaxed those again wherever they give a value, with no wider search. All are on r²SCAN+rVV10's lattice. In the DFT code each final energy had a search for lower electronic states with collinear spins, which doesn't try every magnetic order. There is no spin–orbit, zero-point or thermal term, and no vibrations were calculated. The free atom is in each method's lowest state, which needn't be the real atom's.", "search": "The learned potentials PET-MAD-S v1.6.0 and PET-OMat-S v1.0.0 (with D3) and a third one relaxed 526 random, grown and altered starts, and any that split or came within 4.3 Å of its periodic image was dropped. r²SCAN+rVV10 at 450 eV on a 2×2 k-mesh shifted off Γ began to relax 24 of their low structures, and went on with 9, of which 4 had the full settings. A potential also chose some of the relaxations' steps, but every structure here ends on DFT's own forces (at most 0.06 eV/Å, or 0.08 in the other relaxed methods).", "definitions": "A cluster is heaped if an atom sits on top of others, or stands over 1.2 Å above one and clearly further from the slab, so an upright one counts. Any other is called flat, and can be tilted, puckered or even three-dimensional. Either may be a saddle. One under which a bond of the slab has parted counts apart, as reacted. Reactions, alloying and defects weren't searched for. But for their difference, the energies are of the lower of flat and heaped, and a positive binding is a gain.", "known_errors": "This method missed our own marks against measurements. In r²SCAN+rVV10, dimers' binding on metals had a median error of 47% (0.09 eV; always guessing the measured median gives 34%), too strong in 6 of 14, with the right sign in 10 of 11 changes over 0.1 eV. Lone atoms' binding, nearly all on metals, had a median error of 26% (0.53 eV; always guessing the measured median gives 15%), too strong in 21 of 26, with the right sign in 48 of 62 changes over 0.1 eV. Whether the flat cluster of six is the lower gave the observed wetting in 50 of 59 pairs, and wrongly said 'wets' in 9 and 'does not wet' in 0, while guessing that metals alone are wetted gets 50. No nitride, silica or passivated face was among these. A search of twice the effort from another seed, on 25 random pairs of this sort, ended over 0.1 eV lower for 8 of 129 structures and as much higher for 1 (by at most 1.2 eV, or 11% of that one's binding against free atoms). It found 6 forms that the first hadn't, and missed 3. With a denser mesh (and a metal one layer thicker) or a wider sheet, the binding per atom of 12 clusters of four against free atoms moved by at most 0.09 eV (2%). Heaped less flat moved by at most 0.11 eV (10% of its mean size), but for one case whose new search missed the lowest heap, by 2.0 eV.", "doubts": ["Some of these results are doubtful; see the notes after them."], "energies_eV": {"heaped less flat, for the whole cluster (positive if flat is lower)": {"r²SCAN+rVV10": 0.61, "RPBE": 0.04, "PBEsol": 0.09}, "binding per atom, against lone adatoms": {"r²SCAN+rVV10": 0.4, "RPBE": 0.43, "PBEsol": 0.51}, "binding of the last atom, against a lone adatom": {"r²SCAN+rVV10": 0.45, "PBEsol": 0.58}, "binding per atom, against free atoms": {"r²SCAN+rVV10": 3.02, "RPBE": 2.46, "PBEsol": 3.54}, "binding against two clusters, of 4 and 2 atoms": {"r²SCAN+rVV10": 0.73, "RPBE": 0.74, "PBEsol": 0.91}, "binding against two clusters, of 3 and 3 atoms": {"r²SCAN+rVV10": 0.55, "RPBE": 0.56, "PBEsol": 0.69}}, "agreement_on_the_sign": {"heaped less flat, for the whole cluster (positive if flat is lower)": "too close to tell, as a value is within 0.05 eV of zero", "binding per atom, against lone adatoms": "all 3 methods agree"}, "reacted_over_the_lowest_intact_in_r²SCAN+rVV10_eV": -1.93, "structures_in_r²SCAN+rVV10": {"surface_cell_ang": [[10.79, 0.0], [-5.39, 9.34]], "flat": {"shape": "planar", "raised_atoms": 0, "distances_between_neighbours_ang": [2.62, 2.63, 2.63, 2.7, 2.71, 2.73, 2.74, 2.77, 2.78], "each_atom's_nearest_in_the_slab_ang": ["H 1.99, H 1.99, H 2.09, Ru 2.69, Ru 2.71, Ru 2.74", "H 2.04, H 2.06, H 2.09, Ru 2.71, Ru 2.78, Ru 2.84", "H 1.97, H 2.04, H 2.06, Ru 2.65, Ru 2.75, Ru 2.75", "H 1.98, H 2.00, H 2.01, Ru 2.70, Ru 2.72, Ru 2.72", "H 1.98, H 2.05, H 2.07, Ru 2.63, Ru 2.74, Ru 2.75", "H 1.97, H 2.06, H 2.12, Ru 2.66, Ru 2.66, Ru 2.69"], "heights_over_the_clean_slab's_highest_atom_but_H_ang": [2.24, 2.29, 2.23, 2.24, 2.22, 2.19], "largest_move_of_a_slab_atom_but_H_ang": 0.08, "bader_charge_e": 3.05, "atoms'_Hirshfeld_moments_muB": [4.3, -3.9, -4.2, 4.5, -4.1, 4.4], "moment_of_the_cell_muB": 1.3, "work_function_eV": 4.19, "binding_within_the_cluster_lifted_off_and_frozen_eV": 6.11, "binding_of_that_frozen_cluster_to_the_slab_eV": 12.01, "distance_to_its_periodic_image_ang": 5.4, "atoms_from_its_middle_ang": ["Mn -2.21 -0.02 0.00", "Mn 0.50 0.02 0.05", "Mn -0.97 -2.34 0.00", "Mn 1.76 -2.37 0.01", "Mn -0.85 2.40 -0.02", "Mn 1.77 2.31 -0.05"], "nearest_slab_atoms_ang": ["H -0.95 -3.94 -1.15", "H 3.18 3.12 -1.16", "H -2.27 3.16 -1.16", "H 1.86 -3.96 -1.17", "H -0.89 0.77 -1.26", "H -3.65 0.74 -1.14", "H 0.44 -1.55 -1.25", "H 3.24 -1.65 -1.14", "H 2.28 0.52 -0.92", "H -2.76 -1.82 -0.89", "H 0.45 3.73 -0.92", "Ru -0.88 3.90 -2.18", "Ru -2.26 -3.12 -2.18", "Ru 1.78 3.88 -2.19", "Ru 3.15 1.54 -2.19", "Ru -3.59 -0.80 -2.16", "Ru 0.46 1.55 -2.27", "Ru 0.44 -3.17 -2.21", "Ru 1.83 -0.75 -2.17", "Ru -2.29 1.56 -2.20", "Ru 3.17 -3.13 -2.19", "Ru -0.90 -0.80 -2.28", "H -3.53 -3.94 -1.19", "H -0.97 5.44 -1.16", "H 4.51 0.79 -1.20", "H -4.95 -1.52 -1.19"]}, "heaped": {"shape": "three-dimensional", "raised_atoms": 1, "distances_between_neighbours_ang": [2.38, 2.59, 2.6, 2.6, 2.6, 2.68, 2.7, 2.8, 2.81, 2.85], "each_atom's_nearest_in_the_slab_ang": ["H 1.96, H 2.02, H 2.07, Ru 2.63, Ru 2.74, Ru 2.77", "H 1.95, H 2.02, H 2.02, Ru 2.53, Ru 2.62, Ru 2.62", "H 1.96, H 2.02, H 2.07, Ru 2.63, Ru 2.73, Ru 2.77", "H 2.01, H 2.06, H 2.11, Ru 2.68, Ru 2.68, Ru 2.70", "H 3.16", "H 2.01, H 2.06, H 2.11, Ru 2.68, Ru 2.69, Ru 2.70"], "heights_over_the_clean_slab's_highest_atom_but_H_ang": [2.23, 2.04, 2.23, 2.22, 4.13, 2.22], "largest_move_of_a_slab_atom_but_H_ang": 0.07, "bader_charge_e": 2.6, "atoms'_Hirshfeld_moments_muB": [4.1, 3.4, 4.1, -4.2, -4.6, -4.2], "moment_of_the_cell_muB": -1.2, "work_function_eV": 3.69, "binding_within_the_cluster_lifted_off_and_frozen_eV": 7.05, "binding_of_that_frozen_cluster_to_the_slab_eV": 10.46, "distance_to_its_periodic_image_ang": 5.6, "atoms_from_its_middle_ang": ["Mn 0.49 1.93 -0.28", "Mn -0.89 -0.51 -0.47", "Mn 1.91 -0.54 -0.28", "Mn -2.11 1.78 -0.29", "Mn 0.11 0.05 1.62", "Mn 0.48 -2.70 -0.29"], "nearest_slab_atoms_ang": ["H 0.55 0.32 -1.50", "H 3.28 0.30 -1.42", "H 1.89 2.69 -1.42", "H -3.54 2.64 -1.40", "H 0.52 -4.38 -1.40", "H -2.69 0.02 -1.20", "H -1.33 -2.34 -1.20", "H 2.36 -2.34 -1.18", "H -0.85 3.22 -1.18", "Ru -2.23 -1.28 -2.47", "Ru -0.85 1.08 -2.55", "Ru 0.51 -1.27 -2.55", "Ru 3.22 -1.28 -2.45", "Ru 0.50 3.43 -2.44", "Ru -3.53 1.07 -2.46", "Ru -0.85 -3.59 -2.45", "Ru -2.17 3.40 -2.45", "Ru 1.86 -3.58 -2.44", "Ru 1.91 1.11 -2.47", "H 4.58 -2.01 -1.46", "H 0.55 4.97 -1.46", "H -3.59 -2.07 -1.48", "H -4.89 0.33 -1.48", "H -2.16 -4.40 -1.48", "H -2.27 4.92 -1.46"]}, "reacted": {"shape": "planar", "distances_between_neighbours_ang": [2.57, 2.59, 2.65, 2.66, 2.67, 2.72, 2.81], "each_atom's_nearest_in_the_slab_ang": ["H 1.75, H 1.93, Ru 2.55, Ru 2.62, Ru 2.69", "H 1.79, H 1.79, H 1.95, Ru 2.68, Ru 2.69, Ru 2.71", "H 1.80, H 1.82, H 1.99, Ru 2.62, Ru 2.62, Ru 2.70", "H 1.76, H 1.91, H 2.00, Ru 2.58, Ru 2.63, Ru 2.65", "H 1.73, H 1.91, Ru 2.57, Ru 2.62, Ru 2.62", "H 1.81, H 1.95, H 2.03, Ru 2.58, Ru 2.61, Ru 2.62"], "heights_over_the_clean_slab's_highest_atom_but_H_ang": [2.09, 2.23, 2.16, 2.11, 2.08, 2.1], "slab_bonds_parted": {"H–Ru": 12}, "largest_move_of_a_slab_atom_but_H_ang": 0.07, "bader_charge_e": 4.91, "atoms'_Hirshfeld_moments_muB": [4.1, -3.6, 3.9, -4.1, -4.0, 4.0], "moment_of_the_cell_muB": 0.6, "work_function_eV": 4.0, "distance_to_its_periodic_image_ang": 4.8, "atoms_from_its_middle_ang": ["Mn 2.99 -0.61 -0.04", "Mn 0.41 -0.77 0.10", "Mn -0.82 1.58 0.03", "Mn 0.48 3.79 -0.02", "Mn -0.81 -3.15 -0.05", "Mn -2.25 -0.84 -0.03"], "nearest_slab_atoms_ang": ["H 0.08 -2.21 1.10", "H 1.77 -0.38 1.19", "H -0.19 2.76 1.24", "H -1.09 0.08 1.02", "H 1.82 4.64 -1.08", "H -0.99 -4.76 -1.07", "H 4.52 -0.03 -1.06", "H -3.70 -0.03 -1.05", "H -2.31 2.33 -1.05", "H -0.96 4.70 -1.07", "H 3.09 -2.36 -1.05", "H -2.72 -2.65 -0.82", "Ru 3.10 0.80 -2.16", "Ru 0.44 -3.93 -2.16", "Ru -3.64 -1.59 -2.06", "Ru 1.77 3.06 -2.13", "Ru -0.89 -1.57 -2.14", "Ru -0.95 3.08 -2.10", "Ru -2.26 -3.89 -2.09", "Ru 1.71 -1.59 -2.11", "Ru 0.44 0.75 -2.11", "Ru -2.28 0.77 -2.10", "Ru 0.40 5.43 -2.10", "Ru 4.45 -1.58 -2.08", "H 3.02 2.26 -1.04", "H 1.73 -4.65 -1.07", "H -5.02 -2.36 -1.05"]}}, "lone_adatom": {"binding_against_the_free_atom_eV": {"r²SCAN+rVV10": 2.62, "RPBE": 2.04, "PBEsol": 3.02}, "in_r²SCAN+rVV10": {"each_atom's_nearest_in_the_slab_ang": ["H 1.94, H 1.95, H 1.95, Ru 2.60, Ru 2.60, Ru 2.60"], "heights_over_the_clean_slab's_highest_atom_but_H_ang": [2.08], "largest_move_of_a_slab_atom_but_H_ang": 0.05, "bader_charge_e": 0.84, "atoms'_Hirshfeld_moments_muB": [4.4], "moment_of_the_cell_muB": 3.9, "work_function_eV": 4.15}}, "free_atom's_unpaired_electrons": {"r²SCAN+rVV10": 5.0, "RPBE": 5.0, "PBEsol": 5.0}, "clean_slab_in_r²SCAN+rVV10": {"work_function_eV": 5.06}, "other_runs": "Those of the lone adatom, the clean slab and the other references are in this pair's record of two atoms, and each smaller cluster's in its own.", "notes_on_the_results": {"doubts": ["With 4, 5 and 6 Mn a learned potential gave a lower structure that came too near its periodic image, such as an endless chain, so a larger cell may hold a lower and longer shape.", "With 1, 2, 3, 4, 5 and 6 Mn a reacted structure lies lower in r²SCAN+rVV10, so the intact ones that the energies use are only metastable."]}, "run_times": ["relaxations with a learned potential, and not DFT, 5 runs (86 atoms): 1 to 18 s each on one shared H100.", "search for a cluster's structures on the learned potential PET-MAD-S v1.6.0 (86 atoms): 1,669 s on 8 vCPUs (AMD EPYC).", "search for a cluster's structures on the learned potential PET-OMat-S v1.0.0 (86 atoms): 670 s on 8 vCPUs (Intel Xeon).", "r²SCAN+rVV10 points of a first look at a cluster, in the DFT code, 9 runs (86 atoms): 311 to 649 s each on 8 vCPUs (AMD EPYC, AMD EPYC 9755).", "r²SCAN+rVV10 points of a first look at a cluster (first steps chosen on PET-OMat-S v1.0.0, corrected to them), in the DFT code, 12 runs (86 atoms): 329 to 1,562 s each on 8 vCPUs (AMD EPYC, AMD EPYC 9755, Intel Xeon).", "r²SCAN+rVV10 points of a first look at a cluster (first steps chosen on PET-MAD-S v1.6.0, corrected to them), in the DFT code, 3 runs (86 atoms): 550 to 969 s each on 8 vCPUs (AMD EPYC 9755).", "r²SCAN+rVV10 points that relax a cluster (first steps chosen on PET-OMat-S v1.0.0, corrected to them), in the DFT code, 6 runs (86 atoms): 303 to 2,385 s each on 8 vCPUs (AMD EPYC, Intel Xeon).", "r²SCAN+rVV10 points that relax a cluster, in the DFT code, 3 runs (86 atoms): 114 to 543 s each on 8 vCPUs (AMD EPYC, Intel Xeon).", "r²SCAN+rVV10 points that relax a cluster, with the search for lower states (first steps chosen on PET-OMat-S v1.0.0, corrected to them), in the DFT code, 2 runs (86 atoms): 1,865 to 6,809 s each on 16 vCPUs (AMD EPYC, Intel Xeon).", "r²SCAN+rVV10 points that relax a cluster, with the search for lower states, in the DFT code, 2 runs (86 atoms): 1,424 to 2,013 s each on 16 vCPUs (Intel Xeon).", "RPBE points that relax a cluster, with the search for lower states (first steps chosen on PET-OMat-S v1.0.0, corrected to them), in the DFT code (86 atoms): 5,440 s on 16 vCPUs (Intel Xeon).", "PBEsol points that relax a cluster, with the search for lower states (first steps chosen on PET-OMat-S v1.0.0, corrected to them), in the DFT code (86 atoms): 944 s on 16 vCPUs (AMD EPYC).", "r²SCAN+rVV10 single points of a cluster lifted off its slab, with the search for lower states, in the DFT code, 2 runs (6 atoms): 972 to 1,012 s each on 8 vCPUs (Intel Xeon).", "RPBE points that relax a cluster, with the search for lower states, in the DFT code (86 atoms): 1,409 s on 16 vCPUs (Intel Xeon).", "PBEsol points that relax a cluster, with the search for lower states, in the DFT code (86 atoms): 1,593 s on 16 vCPUs (Intel Xeon)."]}